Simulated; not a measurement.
{"subject": "Segregation of Ta to the Σ9 (114)[1-10] symmetric tilt boundary of W (bcc)", "series": ["Guests at the Σ9 (114)[1-10] symmetric tilt boundary of W (bcc), in which the guest changes", "Ta at the grain boundaries of W (bcc), in which the boundary changes", "Ta at the Σ9 (114)[1-10] symmetric tilt boundary of bcc metals, in which the host changes"], "method": "Plane-wave PAW r²SCAN, at a cutoff of 330 eV, with no spin–orbit coupling, zero-point energy or entropy. The periodic cell has 136 sites and one guest for every 0.85 nm² of the boundary, 9.0 Å from its images. Its size is fixed, and its second boundary, whose atoms are held, is 13.0 Å away. The learned potential PET-MAD proposed forms at the boundary from 25 starts. r²SCAN relaxed 7 of those forms, mostly the likeliest to be lowest. The perfect crystal, in a cell of 128 sites, was searched likewise. The starts had the guest both on sites and in holes, and an atom that it replaces goes to the perfect crystal. A guest beside a vacancy wasn't tried, and a large one may lie lower there. Relaxations ran to 0.015 eV/Å, looser than the program's default, on 4 k-points with a Gaussian smearing of 0.25 eV. Each energy is a single point on 24 k-points, at a smearing of 0.15 eV, with a search for lower electronic states, extrapolated to no smearing. In those the program solves a few k-points and interpolates to the rest, which isn't its default, and the search's trials take a coarser mesh. The other cells' meshes are about as dense. The other methods are such single points on r²SCAN's lowest structures, scaled to their own volume of W: PBEsol (330 eV, lengths × 0.9952) and RPBE (330 eV, lengths × 1.0091). Neighbours are an element's atoms up to 1.25 times as far as its nearest. A segregation energy is a form's energy less that of the guest's lowest form in the perfect crystal, so a negative one means that the boundary binds it. Whether the guest would dissolve or precipitate isn't tested.", "known_errors": "In our tests on 14 cases in metals, twice the area moved the lowest segregation energy by 0.04 eV on average (6% of the mean size, and at most 0.20 eV), and the change in the work of separation by 0.05 eV on average (5% of the mean size, and at most 0.39 eV). Harder searches on other potentials found a form over 0.05 eV lower, in the bulk or at the boundary, in none of 40 random cases, and on the faces in 1 of 40.", "lab_check": "This sort missed its lab check, of segregation energies in metals. Differences between guests' enthalpies in one metal were off by 0.43 eV, or 139% of their measured size. The median of three of our higher-energy boundaries stood for a polycrystal. Ours is the lowest site's energy at 0 K, while a measurement is made hot, and averages over many sites.", "clean_boundary": {"method": "r²SCAN", "crystal": "bcc", "sigma": 9, "disorientation_deg": 38.94, "energy_J_m2": 2.654, "excess_volume_A": 0.35, "work_of_separation_J_m2": 5.47, "roomiest_hole_radius_A": 2.22, "roomiest_hole_radius_in_the_bulk_A": 1.77, "repeat_in_coincidence_cells": 1, "found_by": "A search of 4,197 trials on interatomic potentials, ranked by the learned PET-MAD, varied the grains' slide, the boundary's number of atoms and its repeat, at the crystal's composition. r²SCAN relaxed the lowest candidates, and this is the lowest of those that ended soundly, or the simplest that ties with it."}, "in_the_perfect_crystal": [{"form": "in place of W", "r²SCAN": {"site_without_the_guest": {"neighbours": "14 W at a mean 2.92 Å", "Voronoi_volume_A3": 15.9}, "guest_to_neighbours_A": {"W": [2.76, 2.76, 2.76, 2.76, 2.76, 2.76, 2.76, 2.76, 3.17, 3.17, 3.17, 3.17, 3.17, 3.17]}, "guest_Voronoi_volume_A3": 16.2, "largest_move_of_the_host_A": 0.02, "guest_Bader_charge_e": 0.81}}], "at_the_boundary": [{"form": "in place of W, 0.3 Å from the plane (the roomiest site)", "such_places_per_nm2": 4.69, "r²SCAN": {"site_without_the_guest": {"neighbours": "12 W at a mean 3.07 Å", "Voronoi_volume_A3": 19.9}, "guest_to_neighbours_A": {"W": [2.73, 2.96, 3.04, 3.04, 3.08, 3.08, 3.08, 3.15, 3.15, 3.16, 3.22, 3.34, 3.35, 3.36, 3.37]}, "guest_Voronoi_volume_A3": 20.3, "largest_move_of_the_host_A": 0.07, "guest_Bader_charge_e": 1.05, "segregation_energy_eV": -0.67}}, {"form": "in place of W, 2.7 Å from the plane", "such_places_per_nm2": 4.69, "r²SCAN": {"site_without_the_guest": {"neighbours": "13 W at a mean 2.92 Å", "Voronoi_volume_A3": 16.6}, "guest_to_neighbours_A": {"W": [2.71, 2.71, 2.76, 2.8, 2.8, 2.81, 2.83, 2.97, 3.09, 3.09, 3.21, 3.21, 3.21, 3.39]}, "guest_Voronoi_volume_A3": 16.9, "largest_move_of_the_host_A": 0.04, "guest_Bader_charge_e": 0.89, "segregation_energy_eV": 0.0}}, {"form": "in place of W, 2.9 Å from the plane", "such_places_per_nm2": 4.69, "r²SCAN": {"site_without_the_guest": {"neighbours": "14 W at a mean 2.92 Å", "Voronoi_volume_A3": 16.0}, "guest_to_neighbours_A": {"W": [2.72, 2.72, 2.75, 2.77, 2.77, 2.78, 2.81, 3.0, 3.0, 3.13, 3.13, 3.17, 3.19, 3.19]}, "guest_Voronoi_volume_A3": 16.3, "largest_move_of_the_host_A": 0.05, "guest_Bader_charge_e": 0.87, "segregation_energy_eV": 0.06}}, {"form": "in place of W, 2.1 Å from the plane", "such_places_per_nm2": 4.69, "r²SCAN": {"site_without_the_guest": {"neighbours": "13 W at a mean 2.92 Å", "Voronoi_volume_A3": 16.4}, "guest_to_neighbours_A": {"W": [2.65, 2.71, 2.76, 2.78, 2.78, 2.82, 2.94, 2.94, 3.14, 3.14, 3.19, 3.19, 3.21]}, "guest_Voronoi_volume_A3": 17.0, "largest_move_of_the_host_A": 0.08, "guest_Bader_charge_e": 0.76, "segregation_energy_eV": 0.13}}, {"form": "in place of W, 3.6 Å from the plane", "such_places_per_nm2": 4.69, "r²SCAN": {"site_without_the_guest": {"neighbours": "13 W at a mean 2.90 Å", "Voronoi_volume_A3": 15.9}, "guest_to_neighbours_A": {"W": [2.71, 2.75, 2.75, 2.76, 2.76, 2.77, 2.77, 2.78, 3.16, 3.16, 3.18, 3.18, 3.18]}, "guest_Voronoi_volume_A3": 16.2, "largest_move_of_the_host_A": 0.03, "guest_Bader_charge_e": 0.76, "segregation_energy_eV": 0.13}}, {"form": "in place of W, 2.0 Å from the plane", "such_places_per_nm2": 4.69, "r²SCAN": {"site_without_the_guest": {"neighbours": "11 W at a mean 2.90 Å", "Voronoi_volume_A3": 17.3}, "guest_to_neighbours_A": {"W": [2.62, 2.72, 2.72, 2.78, 2.78, 2.83, 3.11, 3.11, 3.21, 3.21, 3.21, 3.26, 3.26]}, "guest_Voronoi_volume_A3": 17.8, "largest_move_of_the_host_A": 0.09, "guest_Bader_charge_e": 0.79, "segregation_energy_eV": 0.16}}, {"form": "in place of W, on the plane (the tightest site)", "such_places_per_nm2": 4.69, "r²SCAN": {"site_without_the_guest": {"neighbours": "11 W at a mean 2.80 Å", "Voronoi_volume_A3": 15.6}, "guest_to_neighbours_A": {"W": [2.62, 2.65, 2.72, 2.72, 2.72, 2.72, 2.77, 2.99, 3.03, 3.06, 3.06]}, "guest_Voronoi_volume_A3": 16.1, "largest_move_of_the_host_A": 0.06, "guest_Bader_charge_e": 0.49, "segregation_energy_eV": 0.56}}], "lowest_form": {"segregation_energy_eV": {"r²SCAN": -0.67, "PBEsol": -0.62, "RPBE": -0.62}, "agreement": "The methods agree on the sign. In r²SCAN, PBEsol and RPBE the boundary binds the guest. They span 0.05 eV, or 7% of the largest."}, "cohesion": {"method": "The cell is parted at the weakest cut that was found for the clean boundary (others may be as weak) by 13 Å of vacuum, with a dipole correction, and relaxed. The change in the work of separation is the guest's energy on the faces less that in its lowest form at the boundary (Rice and Wang's measure), so a positive one strengthens it and a negative one embrittles it. This is ideal brittle parting, with no plasticity, and it matters only as far as the guest gathers there. r²SCAN relaxed 4 of the potential's forms on the faces.", "lab_check": "This sort passed its lab check, of the sign of a guest's effect on cohesion in metals. Most of those measurements are loose, and the size of the change is unchecked.", "with_the_guest_in_its_lowest_form_on_or_just_under_either_face": {"form": "in place of W, 0.5 Å beneath the outermost plane of a face, though open to the vacuum", "r²SCAN": {"site_without_the_guest": {"neighbours": "10 W at a mean 2.91 Å"}, "guest_to_neighbours_A": {"W": [2.73, 2.74, 2.76, 2.76, 2.8, 3.13, 3.13, 3.2, 3.2, 3.21]}, "largest_move_of_the_host_A": 0.16, "guest_Bader_charge_e": 0.68, "change_in_work_function_eV": 0.0, "segregation_energy_eV": -0.26}, "change_in_work_of_separation_eV_per_guest": {"r²SCAN": 0.42, "PBEsol": 0.37, "RPBE": 0.4}, "at_this_coverage": {"r²SCAN": {"J_m2": 0.08, "percent_of_the_clean_work": 1.4}}, "agreement": "The methods agree on the sign. In r²SCAN, PBEsol and RPBE it raises the work of separation of the boundary. They span 0.05 eV, or 12% of the largest."}, "with_the_guest_left_where_that_cut_finds_it": "the same form"}, "structure": {"about": "The lowest form at the boundary, relaxed in r²SCAN, in Å, from the guest outwards. The boundary is normal to z.", "cell": [[8.963, 0.0, 0.0], [0.0, 9.507, 0.0], [0.0, 0.0, 26.092]], "atoms": "Ta 0.00 0.00 0.00; W 0.00 -2.73 -0.08; W 0.00 2.65 1.33; W 2.25 0.48 1.99; W -2.25 0.48 1.99; W 2.24 2.11 -0.07; W 0.00 2.73 -1.43; W -2.24 2.11 -0.07; W 2.24 0.54 -2.14; W 0.00 -1.58 2.73; W -2.25 0.54 -2.14; W 0.00 -1.52 -2.83; W 2.23 -2.12 1.31; W -2.23 -2.12 1.31; W 2.23 -2.06 -1.44; W -2.24 -2.06 -1.44; W 0.00 1.03 3.47; W 0.00 1.11 -3.58; W 4.48 0.01 0.22; W 0.00 -4.29 2.01; W 2.24 3.17 2.74; W -2.24 3.17 2.74; W 0.00 -4.23 -2.18; W 2.24 3.24 -2.83; W -2.25 3.24 -2.83; W 2.24 -1.06 4.24; W -2.24 -1.06 4.24; W 2.24 -0.98 -4.36; W -2.24 -0.98 -4.36; W 4.48 -2.66 -0.09; W 2.26 -4.74 0.23; W -2.26 -4.74 0.23; W 4.48 2.64 1.32; W 4.48 2.71 -1.44; W 4.48 -1.59 2.72; W 4.48 -1.51 -2.83; W 2.24 -3.72 3.48; W -2.25 -3.72 3.48; W 2.24 -3.65 -3.60; W -2.25 -3.65 -3.60; W 0.00 3.70 4.24; W 2.24 1.57 4.97; W -2.24 1.57 4.97; W 0.00 -0.54 5.71; W 4.48 1.04 3.47; W 0.00 3.77 -4.36; W 2.24 1.65 -5.10; W -2.24 1.65 -5.10; W 4.48 1.11 -3.59; W 0.00 -0.47 -5.83; W 0.00 -3.18 4.96; W 0.00 -3.10 -5.10; W 4.48 -4.27 1.99; W 4.48 -4.22 -2.16; W 0.00 2.10 6.47; W 0.00 2.17 -6.58; W 4.48 3.69 4.24; W 4.48 -0.54 5.71; W 4.48 3.77 -4.36; W 2.24 -2.66 6.47; W -2.24 -2.66 6.47; W 4.48 -0.47 -5.83; W 4.48 -3.18 4.96; W 2.24 -2.58 -6.58; W -2.24 -2.58 -6.58; W 2.24 4.21 5.72; W -2.24 4.21 5.72; W 4.48 -3.10 -5.10; W 2.24 -0.01 7.22; W -2.24 -0.01 7.22; W 2.24 4.28 -5.84; W -2.24 4.28 -5.84; W 2.24 0.06 -7.33; W -2.24 0.06 -7.33; W 4.48 2.10 6.47; W 0.00 -2.14 7.95; W 4.48 2.17 -6.58; W 0.00 -2.05 -8.08; W 0.00 4.74 7.22; W 2.24 2.62 7.95; W -2.24 2.62 7.95; W 0.00 0.50 8.69; W 0.00 -4.69 -7.34; W 2.24 2.70 -8.09; W -2.25 2.70 -8.09; W 0.00 0.58 -8.81; W 4.48 -2.14 7.95; W 4.48 -2.05 -8.08; W 4.48 4.74 7.21; W 4.48 0.50 8.69; W 4.48 -4.69 -7.34; W 2.24 -1.60 9.46; W -2.24 -1.60 9.46; W 4.48 0.58 -8.81; W 2.24 -4.26 8.69; W -2.24 -4.26 8.69; W 2.24 -1.52 -9.57; W -2.25 -1.52 -9.57; W 0.00 3.16 9.46; W 2.24 -4.18 -8.81; W -2.25 -4.18 -8.81; W 0.00 3.24 -9.57; W 2.24 1.02 10.22; W -2.25 1.02 10.22; W 2.24 1.11 -10.31; W -2.25 1.11 -10.31; W 0.00 -3.73 10.22; W 4.48 3.16 9.46; W 0.00 -1.02 10.89; W 0.00 -3.65 -10.32; W 4.48 3.24 -9.57; W 0.00 -0.95 -11.06; W 0.00 1.56 11.61; W 2.24 3.73 10.89; W -2.24 3.73 10.89; W 4.48 -3.73 10.22; W 4.48 -1.02 10.89; W 4.48 -3.65 -10.32; W 0.00 1.65 -11.73; W 2.24 3.80 -11.06; W -2.25 3.80 -11.06; W 4.48 -0.95 -11.06; W 2.24 -3.19 11.61; W -2.24 -3.19 11.61; W 2.24 -3.11 -11.73; W -2.24 -3.11 -11.73; W 4.48 1.56 11.61; W 4.48 1.65 -11.73; W 2.24 -0.49 -12.82; W -2.24 -0.49 -12.82; W 0.00 -2.58 12.97; W 2.24 2.18 12.97; W -2.24 2.18 12.97; W 0.00 4.26 -12.82; W 4.48 -2.58 12.97; W 4.48 4.26 -12.82"}, "run_times": ["relaxations with the learned potential PET-MAD, which propose the guest's sites, 3 runs (128 to 136 atoms): 101 to 135 s each on 16 vCPUs (AMD EPYC).", "r²SCAN relaxation, 19 runs (128 to 137 atoms): 111 to 1,329 s each on 8 vCPUs (AMD EPYC, AMD EPYC 9755, Intel Xeon).", "r²SCAN single point, with a search for lower electronic states, in the DFT code, 3 runs (128 to 136 atoms): 31 to 72 s each on one H200.", "r²SCAN single point, with a search for lower electronic states, in the DFT code, 10 runs (128 to 136 atoms): 344 to 2,191 s each on 16 vCPUs (AMD EPYC, AMD EPYC 9755, Intel Xeon, Intel Xeon 6975P-C).", "PBEsol stresses of the perfect crystal, for its lattice, in the DFT code (1 atoms): 4 s on 16 vCPUs (AMD EPYC).", "PBEsol single point, with a search for lower electronic states, in the DFT code, 2 runs (128 to 136 atoms): 132 to 328 s each on 16 vCPUs (AMD EPYC, Intel Xeon).", "PBEsol single point, with a search for lower electronic states, in the DFT code, 3 runs (128 to 136 atoms): 14 to 39 s each on one H200.", "RPBE stresses of the perfect crystal, for its lattice, in the DFT code (1 atoms): 5 s on 16 vCPUs (AMD EPYC).", "RPBE single point, with a search for lower electronic states, in the DFT code, 2 runs (128 to 136 atoms): 230 to 406 s each on 16 vCPUs (AMD EPYC, Intel Xeon).", "RPBE single point, with a search for lower electronic states, in the DFT code, 2 runs (128 to 136 atoms): 12 to 27 s each on one H200.", "RPBE single point, with a search for lower electronic states, in the DFT code, 2 runs (136 atoms): 20 to 28 s each on one H100.", "PBEsol single point, with a search for lower electronic states, in the DFT code (136 atoms): 36 s on one H100."]}